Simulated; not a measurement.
{"series": "Wet etching by H₃O⁺ (hydrolysis), with 3 further water molecules: SiF–CH₂SiH₃, with F or CH₂SiH₃ on the centre", "what_changes": "the number of CH₂SiH₃ groups on the centre", "about": "These values are gathered from the members' own records, and the series may have further members that aren't given here. A pair of members is compared in the methods that have both. The methods disagree on it if two put it in opposite orders, each by more than any stated margin, and it's otherwise too close to tell if one is within that margin. Signs are counted likewise. A percentage is null where the mean size is within the margin. Agreement between methods doesn't show that they're right.", "quantities": [{"quantity": "the free-energy barrier at 25 °C, in kJ/mol, as the largest rise from the separate reactants, their complex or an intermediate", "methods_and_checks": ["Each cluster is a free molecule, whose name gives the bond that breaks after a dash, or as atoms 1 and 2 of its SMILES, and one step's rate isn't a film's etch rate. The functionals' values are def2-TZVPD single points by PySCF 2.15.1, in SMD water unless another continuum is named, on B3LYP-D4's structures, which a learned potential proposed, and with B3LYP-D4's vibrations. Any CCSD(T) is Psi4 1.11's DLPNO, with MP2's correction to the basis limit and ωB97M-V's solvation. The separate reactants are the cluster alone, and the etchant with its waters, each at 1 mol/L but for water, which is pure. Every method's barrier is along the path whose top is the lowest found by ωB97M-V, though it may start from a minimum beside that path, and every method's highest free energy is on that same path, which needn't be the lowest by the other methods. These calculations missed their check against measurements. ωB97M-V's barriers are 13 kJ/mol (17%) off on average for molecules in water, and order 49 of 53 clearly different pairs rightly, but its differences are about as far off as the measured ones are large. Against films' etch rates it's 27 kJ/mol (30%) off for Si, Ge and their compounds, and 44 (54%) too low for metals' oxides. It orders only 24 of 35 clear pairs of films rightly, and wrongly makes nitride faster than silica in dilute HF, and Ge slower than Si in H₂O₂.", "H₃O⁺ has to stay beside the bond, and one of its own few waters attacks, so its barrier is probably higher than in a bath. ", "Water's own path also runs in such a bath, so a barrier above water's doesn't mean that this etchant slows the step."], "members": [{"member": "SiF₃–CH₂SiH₃", "note": "Associative. Its record lists a doubt.", "PBE0-D3(BJ)": 179.7, "r²SCAN-D4": 165.6, "LC-ωPBE-D3(BJ)": 180.9, "CCSD(T)": 196.1, "ωB97M-V in C-PCM": 192.8}, {"member": "Si(CH₂SiH₃)F₂–CH₂SiH₃", "note": "Direct.", "PBE0-D3(BJ)": 198.7, "r²SCAN-D4": 192.4, "LC-ωPBE-D3(BJ)": 200.1, "ωB97M-V in C-PCM": 190.8}, {"member": "Si(CH₂SiH₃)₂F–CH₂SiH₃", "note": "Direct.", "PBE0-D3(BJ)": 167.5, "r²SCAN-D4": 162.3, "LC-ωPBE-D3(BJ)": 171.1, "ωB97M-V in C-PCM": 175.1}]}, {"quantity": "the path's highest free energy above the separate reactants at 25 °C, in kJ/mol", "methods_and_checks": ["Each cluster is a free molecule, whose name gives the bond that breaks after a dash, or as atoms 1 and 2 of its SMILES, and one step's rate isn't a film's etch rate. The functionals' values are def2-TZVPD single points by PySCF 2.15.1, in SMD water unless another continuum is named, on B3LYP-D4's structures, which a learned potential proposed, and with B3LYP-D4's vibrations. Any CCSD(T) is Psi4 1.11's DLPNO, with MP2's correction to the basis limit and ωB97M-V's solvation. The separate reactants are the cluster alone, and the etchant with its waters, each at 1 mol/L but for water, which is pure. Every method's barrier is along the path whose top is the lowest found by ωB97M-V, though it may start from a minimum beside that path, and every method's highest free energy is on that same path, which needn't be the lowest by the other methods. These calculations missed their check against measurements. ωB97M-V's barriers are 13 kJ/mol (17%) off on average for molecules in water, and order 49 of 53 clearly different pairs rightly, but its differences are about as far off as the measured ones are large. Against films' etch rates it's 27 kJ/mol (30%) off for Si, Ge and their compounds, and 44 (54%) too low for metals' oxides. It orders only 24 of 35 clear pairs of films rightly, and wrongly makes nitride faster than silica in dilute HF, and Ge slower than Si in H₂O₂.", "H₃O⁺ has to stay beside the bond, and one of its own few waters attacks, so its barrier is probably higher than in a bath. ", "Water's own path also runs in such a bath, so a barrier above water's doesn't mean that this etchant slows the step."], "members": [{"member": "SiF₃–CH₂SiH₃", "PBE0-D3(BJ)": 179.7, "r²SCAN-D4": 165.6, "LC-ωPBE-D3(BJ)": 180.9, "CCSD(T)": 196.1, "ωB97M-V in C-PCM": 192.8}, {"member": "Si(CH₂SiH₃)F₂–CH₂SiH₃", "PBE0-D3(BJ)": 198.7, "r²SCAN-D4": 192.4, "LC-ωPBE-D3(BJ)": 200.1, "ωB97M-V in C-PCM": 190.8}, {"member": "Si(CH₂SiH₃)₂F–CH₂SiH₃", "PBE0-D3(BJ)": 167.5, "r²SCAN-D4": 162.3, "LC-ωPBE-D3(BJ)": 171.1, "ωB97M-V in C-PCM": 175.1}]}]}